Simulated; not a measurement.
{"material": "I4/mmm CaO₂(001) on F-43m SiGe(110)", "family": "junctions of semiconductors and insulators", "design": {"substrate": "SiGe", "film": "CaO2", "fit": 1}, "method": "One abrupt interface between two stoichiometric slabs in vacuum, at 0 K, with the film strained to the substrate. Indices are on the axes of each space group's standard setting. Each crystal was relaxed beforehand in r²SCAN+rVV10 in VASP. The learned potential PET-MAD ranked its faces and endings, and with D3 chose the arrangement, and but for magnetic metals and some other magnets set the film's thinning and inner displacements and each slab's far face, which DFT holds as they are. r²SCAN+rVV10 in our DFT code (PAW, 480 eV, dipole correction) relaxed up to 6 Å on each side of the interface, and the same atoms of each slab alone, for up to three pairs of endings. The values are those of the pair with the highest work of separation less the cost of its two cuts, which is the potential's less what the bare slabs gain in DFT. Band edges are those of the unstrained bulk crystals in HSE06, plus any spin–orbit shift from r²SCAN in VASP, lined up by the atoms' potentials in each slab's middle, and followed to the interface along any field there.", "check_against_measurements": {"summary": "The valence offsets were compared with published measurements on 103 pairs, whatever face was measured, and the conduction offsets on 40, many of them derived from measured gaps. They were 0.91 and 0.93 eV off (root mean square). Half of the valence offsets were within 0.38 eV, but 19 missed by over 1 eV, and the worst by 3.9 eV. Sorted afterwards, those with a face that is said to be made neutral by a partly filled plane, or with a warning of a field, did no better than predicting no change, and those with a gap of over 6 eV were about 1.2 eV off. The work and the dipole are unchecked. About a fifth of the library was added after this comparison: most of its magnets, ordered alloys and semimetals, every crystal of over 24 atoms, and those with Pr, Nd or a noble gas.", "properties": {"valence offset": {"bar": "missed, with a mean error in a change of 0.92 eV, against a bar of 0.35 and 1.76 for predicting no change", "least_change_taken_as_resolved": "0.95 eV"}, "conduction offset": {"bar": "missed, with a mean error in a change of 0.70 eV, against a bar of 0.35 and 1.42 for predicting no change", "least_change_taken_as_resolved": "0.95 eV"}}}, "known_limit": "Our DFT code often warns that a k-mesh, which is shifted off Γ, lacks the crystal's symmetry. For 107 bulk crystals with that warning, the HSE06 gaps were within 0.1 eV of VASP's. Its effect on the slabs is untested.", "warnings": ["Nothing tests how far the two crystals would react in time, or whether this interface could be grown. Other faces, endings or oxygen contents can give very different values."], "caution": "Some of these results are doubtful; see the notes after them.", "substrate": {"formula": "SiGe", "space_group": "F-43m", "lattice_lengths_A": [5.53, 5.53, 5.53], "face": "(110)", "cells_in_the_ending": 1, "outer_planes_before_relaxing": "SiGe, SiGe at 2.0 Å", "on_the_relaxed_bare_face": "each element's outermost atom lies at a depth of 0.0 Å for Ge and 0.8 Å for Si", "hse06_gap_eV": 1.01, "r2scan_rvv10_gap_without_spin_orbit_coupling_eV": 0.72, "spin_orbit_coupling_included": true, "bare_ionisation_energy_eV": 5.11, "bare_electron_affinity_eV": 4.1}, "film": {"formula": "CaO2", "space_group": "I4/mmm", "lattice_lengths_A": [3.273, 3.273, 6.634], "face": "(001)", "cells_in_the_ending": 1, "outer_planes_before_relaxing": "O, Ca at 0.8 Å, O at 1.5 Å", "on_the_relaxed_bare_face": "each element's outermost atom lies at a depth of 0.0 Å for O and 0.8 Å for Ca", "note": "The lattice lengths are the unstrained crystal's, and the bare levels the strained film's.", "hse06_gap_eV": 5.11, "r2scan_rvv10_gap_without_spin_orbit_coupling_eV": 3.51, "spin_orbit_coupling_included": false, "bare_ionisation_energy_eV": 6.47, "bare_electron_affinity_eV": 1.36}, "fit": "6 cells of CaO₂(001) on 3 of SiGe(110), with [100] along [1-1-2], in 64.9 Å² and 186 atoms; the film is strained by +3.5% and −2.5% in the plane and −0.4% along its normal", "values": {"valence_offset_eV": -2.35, "conduction_offset_eV": 1.75, "work_of_separation_J_per_m2": 4.16, "shortest_distance_across_A": 1.59, "interface_dipole_eV": -0.99, "alignment": "straddling (type I), with the lower conduction edge in SiGe and the higher valence edge in SiGe"}, "standard_errors": {}, "definitions": {"valence_offset_eV": "The film's valence edge less the substrate's.", "conduction_offset_eV": "The film's conduction edge less the substrate's.", "work_of_separation_J_per_m2": "The energy to part the interface into two relaxed slabs, with the film still strained.", "shortest_distance_across_A": "The shortest distance between an atom of the substrate and one of the film.", "interface_dipole_eV": "How far joining raises the film's levels against the substrate's, from where a common vacuum level puts them."}, "search": ["the learned potential PET-MAD, with D3's dispersion, relaxed 32 placings, and has a work of separation of 3.73 J/m² for this one", "SiGe ends, before relaxing and in one cell of its face, in SiGe, SiGe at 2.0 Å", "CaO₂ ends, before relaxing and in one cell of its face, in O, Ca at 0.8 Å, O at 1.5 Å", "the far face of SiGe, away from the interface, is capped with hydrogen, which the count of atoms includes"], "other_endings": [], "bonding": "shortest distance across 1.59 Å (O–Si, the film's atom first); contacts within 1.17 times their covalent radii and 0.7 Å of both atoms' shortest: O–Si 6.2 per nm² at 1.59–1.73 Å, O–Ge 6.2 per nm² at 1.74–1.94 Å", "structure": {"cell_A": [[3.911, 5.53, 0.0], [-7.821, 5.53, 0.0], [0.0, 0.0, 56.0]], "symbols": "Ge Si Ge Si Ge Si Ge Si Ge Si Ge Si Ge Si Ge Si Ge Si Ge Si Ge Si Ge Si H H Ge Si Ge Si Ge Si Ge Si Ge Si Ge Si Ge Si Ge Si Ge Si Ge Si Ge Si Ge Si H H Ge Si Ge Si Ge Si Ge Si Ge Si Ge Si Ge Si Ge Si Ge Si Ge Si Ge Si Ge Si H H O Ca O O Ca O O Ca O O Ca O O Ca O O Ca O O Ca O O Ca O O Ca O O Ca O O Ca O O Ca O O Ca O O Ca O O Ca O O Ca O O Ca O O Ca O O Ca O O Ca O O Ca O O Ca O O Ca O O Ca O O Ca O O Ca O O Ca O O Ca O O Ca O O Ca O O Ca O O Ca O O Ca O O Ca O O Ca O O Ca O", "substrate_atoms": 78, "positions_from_the_learned_potential_A": [[-1.95, 8.28, 7.77], [0.01, 6.93, 7.76], [-3.9, 5.53, 9.69], [-5.86, 4.15, 9.69], [-1.95, 8.3, 11.65], [-3.91, 6.91, 11.65], [-3.91, 5.53, 13.6], [-1.96, 9.68, 13.6], [-1.96, 8.3, 15.56], [-3.91, 6.91, 15.56], [-3.91, 11.06, 17.51], [-1.96, 9.68, 17.51], [-1.96, 8.3, 19.47], [-3.91, 6.91, 19.47], [-3.91, 5.53, 21.42], [-1.96, 9.68, 21.42], [-1.96, 8.3, 23.38], [-3.91, 6.91, 23.38], [-3.91, 5.57, 25.35], [-1.94, 9.66, 25.38], [-1.91, 8.35, 27.43], [-3.96, 6.99, 27.31], [-3.99, 5.05, 28.63], [-2.37, 9.41, 29.58], [-1.95, 9.17, 6.52], [0.01, 6.05, 6.55], [-5.86, 8.28, 7.77], [-3.9, 6.93, 7.76], [-7.81, 5.53, 9.69], [1.96, 4.15, 9.69], [-5.86, 8.3, 11.65], [0.0, 1.38, 11.65], [0.0, 0.0, 13.6], [1.96, 4.15, 13.6], [1.96, 2.77, 15.56], [0.0, 1.38, 15.56], [-0.0, 5.53, 17.51], [1.96, 4.15, 17.51], [-5.87, 8.3, 19.47], [-0.0, 1.38, 19.47], [0.0, 0.0, 21.42], [1.96, 4.15, 21.42], [-5.87, 8.3, 23.38], [-0.0, 1.38, 23.38], [-3.89, 11.02, 25.3], [1.94, 4.14, 25.34], [1.89, 2.82, 27.33], [0.04, 1.31, 27.24], [3.79, 5.55, 29.23], [1.86, 4.18, 29.34], [1.96, 3.64, 6.52], [-3.9, 6.05, 6.55], [-1.95, 2.75, 7.77], [0.01, 1.4, 7.76], [0.01, 5.53, 9.69], [-1.95, 4.15, 9.69], [-1.95, 2.77, 11.65], [0.0, 6.91, 11.65], [-0.0, 5.53, 13.6], [-1.96, 4.15, 13.6], [-1.96, 2.77, 15.56], [-0.0, 6.91, 15.56], [-3.91, 5.53, 17.51], [-1.96, 4.15, 17.51], [-1.96, 2.77, 19.47], [0.0, 6.91, 19.47], [-0.0, 5.53, 21.42], [-1.96, 4.15, 21.42], [-1.96, 2.77, 23.38], [0.0, 6.91, 23.38], [-0.02, 5.54, 25.35], [-1.97, 4.15, 25.33], [-1.89, 2.68, 27.2], [-0.0, 6.92, 27.32], [-0.12, 5.52, 29.25], [-1.97, 3.94, 29.19], [-1.95, 3.64, 6.52], [0.01, 0.52, 6.55], [-3.91, 3.6, 49.48], [-1.63, 4.07, 48.66], [-3.91, 3.61, 47.97], [-1.65, 4.07, 46.14], [-3.92, 3.61, 45.38], [-1.63, 4.07, 44.65], [-3.91, 3.61, 42.85], [-1.63, 4.07, 42.09], [-3.91, 3.61, 41.34], [-1.63, 4.07, 39.54], [-3.91, 3.61, 38.79], [-1.63, 4.07, 38.04], [-3.91, 3.61, 36.24], [-1.63, 4.06, 35.24], [-3.98, 3.5, 34.74], [-1.59, 4.12, 32.91], [-3.73, 3.72, 32.2], [-2.26, 3.07, 30.47], [-1.31, 1.76, 49.48], [0.98, 2.22, 48.66], [-1.3, 1.76, 47.97], [0.96, 2.23, 46.14], [-1.31, 1.77, 45.38], [0.98, 2.23, 44.65], [-1.3, 1.77, 42.85], [0.98, 2.23, 42.09], [-1.3, 1.77, 41.34], [0.98, 2.23, 39.54], [-1.3, 1.77, 38.79], [0.98, 2.23, 38.04], [-1.3, 1.77, 36.24], [0.97, 2.22, 35.45], [-1.47, 1.76, 34.75], [0.99, 2.22, 33.17], [-1.17, 1.8, 32.29], [0.18, 0.97, 30.64], [-6.52, 5.45, 49.48], [-4.24, 5.91, 48.66], [-6.52, 5.45, 47.97], [-4.25, 5.92, 46.14], [-6.53, 5.45, 45.38], [-4.23, 5.91, 44.65], [-6.51, 5.45, 42.85], [-4.23, 5.91, 42.09], [-6.51, 5.45, 41.34], [-4.23, 5.91, 39.54], [-6.51, 5.45, 38.79], [-4.23, 5.91, 38.04], [-6.51, 5.45, 36.24], [-4.22, 5.89, 35.25], [-6.43, 5.26, 34.77], [-4.19, 5.91, 32.78], [-6.55, 5.63, 32.48], [-4.98, 4.7, 30.19], [-1.96, 6.37, 49.48], [0.32, 6.83, 48.66], [-1.95, 6.37, 47.97], [0.31, 6.84, 46.14], [-1.96, 6.38, 45.38], [0.33, 6.84, 44.65], [-1.95, 6.37, 42.85], [0.33, 6.84, 42.09], [-1.95, 6.38, 41.34], [0.33, 6.84, 39.54], [-1.95, 6.38, 38.79], [0.33, 6.84, 38.04], [-1.95, 6.37, 36.24], [0.35, 6.85, 35.75], [-1.85, 6.52, 34.77], [0.31, 6.68, 31.99], [-2.0, 6.29, 32.54], [-0.5, 6.62, 30.74], [0.65, 4.52, 49.48], [2.93, 4.99, 48.66], [0.65, 4.53, 47.97], [2.92, 5.0, 46.14], [0.64, 4.53, 45.38], [2.94, 4.99, 44.65], [0.65, 4.53, 42.85], [2.94, 4.99, 42.09], [0.65, 4.53, 41.34], [2.94, 4.99, 39.54], [0.66, 4.53, 38.79], [2.94, 4.99, 38.04], [0.65, 4.53, 36.24], [2.95, 5.0, 35.2], [0.61, 4.73, 34.78], [2.94, 5.0, 32.94], [0.72, 4.37, 32.55], [1.86, 3.38, 30.69], [-4.56, 8.21, 49.48], [-2.28, 8.68, 48.66], [-4.56, 8.22, 47.97], [-2.3, 8.68, 46.14], [-4.57, 8.22, 45.38], [-2.28, 8.68, 44.65], [-4.56, 8.22, 42.85], [-2.28, 8.68, 42.09], [-4.56, 8.22, 41.34], [-2.28, 8.68, 39.54], [-4.56, 8.22, 38.79], [-2.28, 8.68, 38.04], [-4.56, 8.22, 36.24], [-2.27, 8.68, 35.76], [-4.35, 8.21, 34.77], [-2.25, 8.69, 32.14], [-4.68, 8.22, 32.48], [-2.79, 8.31, 30.8]], "relaxed_positions_A": [[-1.95, 8.28, 7.77], [0.01, 6.93, 7.76], [-3.9, 5.53, 9.69], [-5.86, 4.15, 9.69], [-1.95, 8.3, 11.65], [-3.91, 6.91, 11.65], [-3.91, 5.53, 13.6], [-1.96, 9.68, 13.6], [-1.96, 8.3, 15.56], [-3.91, 6.91, 15.56], [-3.91, 11.06, 17.51], [-1.96, 9.68, 17.51], [-1.96, 8.3, 19.47], [-3.91, 6.91, 19.47], [-3.91, 5.53, 21.42], [-1.96, 9.68, 21.42], [-1.96, 8.3, 23.38], [-3.91, 6.91, 23.38], [-3.96, 5.5, 25.4], [-1.99, 9.64, 25.35], [-2.04, 8.12, 27.22], [-4.03, 6.84, 27.43], [-3.51, 5.64, 29.63], [-2.12, 9.31, 29.23], [-1.95, 9.17, 6.52], [0.01, 6.05, 6.55], [-5.86, 8.28, 7.77], [-3.9, 6.93, 7.76], [-7.81, 5.53, 9.69], [1.96, 4.15, 9.69], [-5.86, 8.3, 11.65], [0.0, 1.38, 11.65], [0.0, 0.0, 13.6], [1.96, 4.15, 13.6], [1.96, 2.77, 15.56], [0.0, 1.38, 15.56], [0.0, 5.53, 17.51], [1.96, 4.15, 17.51], [-5.87, 8.3, 19.47], [0.0, 1.38, 19.47], [0.0, 0.0, 21.42], [1.96, 4.15, 21.42], [-5.87, 8.3, 23.38], [0.0, 1.38, 23.38], [-3.9, 11.08, 25.32], [1.99, 4.16, 25.31], [1.95, 2.85, 27.29], [0.02, 1.45, 27.23], [4.14, 5.55, 29.11], [2.17, 4.24, 29.25], [1.96, 3.64, 6.52], [-3.9, 6.05, 6.55], [-1.95, 2.75, 7.77], [0.01, 1.4, 7.76], [0.01, 5.53, 9.69], [-1.95, 4.15, 9.69], [-1.95, 2.77, 11.65], [0.0, 6.91, 11.65], [0.0, 5.53, 13.6], [-1.96, 4.15, 13.6], [-1.96, 2.77, 15.56], [0.0, 6.91, 15.56], [-3.91, 5.53, 17.51], [-1.96, 4.15, 17.51], [-1.96, 2.77, 19.47], [0.0, 6.91, 19.47], [0.0, 5.53, 21.42], [-1.96, 4.15, 21.42], [-1.96, 2.77, 23.38], [0.0, 6.91, 23.38], [0.03, 5.53, 25.33], [-1.95, 4.2, 25.29], [-1.94, 2.85, 27.22], [0.04, 6.96, 27.25], [0.22, 5.57, 29.16], [-1.63, 4.07, 29.25], [-1.95, 3.64, 6.52], [0.01, 0.52, 6.55], [-3.66, 3.5, 49.33], [-1.38, 3.97, 48.51], [-3.66, 3.51, 47.82], [-1.4, 3.97, 45.99], [-3.67, 3.51, 45.23], [-1.38, 3.97, 44.5], [-3.66, 3.51, 42.7], [-1.38, 3.97, 41.95], [-3.66, 3.51, 41.2], [-1.38, 3.97, 39.4], [-3.66, 3.51, 38.65], [-1.38, 3.97, 37.89], [-3.66, 3.51, 36.09], [-1.43, 3.93, 35.02], [-3.76, 3.4, 34.59], [-1.43, 4.04, 32.74], [-3.45, 3.38, 31.76], [-1.76, 2.89, 30.32], [-1.06, 1.66, 49.33], [1.23, 2.12, 48.51], [-1.05, 1.67, 47.82], [1.21, 2.13, 45.99], [-1.06, 1.67, 45.23], [1.23, 2.13, 44.5], [-1.05, 1.67, 42.7], [1.23, 2.13, 41.95], [-1.05, 1.67, 41.2], [1.23, 2.13, 39.4], [-1.05, 1.67, 38.65], [1.23, 2.13, 37.89], [-1.05, 1.67, 36.09], [1.21, 2.13, 35.25], [-1.22, 1.62, 34.61], [1.29, 2.09, 33.02], [-0.87, 1.65, 32.13], [0.55, 0.86, 30.6], [-6.27, 5.35, 49.33], [-3.99, 5.81, 48.51], [-6.27, 5.35, 47.82], [-4.0, 5.82, 45.99], [-6.28, 5.36, 45.23], [-3.98, 5.82, 44.5], [-6.26, 5.35, 42.7], [-3.98, 5.82, 41.95], [-6.26, 5.35, 41.2], [-3.98, 5.82, 39.4], [-6.26, 5.35, 38.65], [-3.98, 5.82, 37.89], [-6.26, 5.35, 36.09], [-3.98, 5.8, 35.61], [-6.07, 5.19, 34.63], [-3.82, 5.93, 31.42], [-6.32, 5.47, 32.35], [-4.53, 4.12, 29.73], [-1.71, 6.27, 49.33], [0.58, 6.73, 48.51], [-1.7, 6.28, 47.82], [0.56, 6.74, 45.99], [-1.71, 6.28, 45.23], [0.58, 6.74, 44.5], [-1.7, 6.28, 42.7], [0.58, 6.74, 41.95], [-1.7, 6.28, 41.2], [0.58, 6.74, 39.4], [-1.7, 6.28, 38.65], [0.58, 6.74, 37.89], [-1.7, 6.28, 36.09], [0.6, 6.73, 35.6], [-1.75, 6.34, 34.61], [0.6, 6.57, 31.99], [-1.7, 6.2, 32.36], [-0.16, 6.69, 30.7], [0.9, 4.42, 49.33], [3.18, 4.89, 48.51], [0.9, 4.43, 47.82], [3.17, 4.9, 45.99], [0.89, 4.43, 45.23], [3.19, 4.89, 44.5], [0.91, 4.43, 42.7], [3.19, 4.89, 41.95], [0.91, 4.43, 41.2], [3.19, 4.89, 39.4], [0.91, 4.43, 38.65], [3.19, 4.89, 37.89], [0.91, 4.43, 36.09], [3.19, 4.88, 35.06], [0.81, 4.61, 34.63], [3.22, 4.88, 32.83], [0.95, 4.25, 32.39], [2.05, 3.38, 30.58], [-4.31, 8.11, 49.33], [-2.03, 8.58, 48.51], [-4.31, 8.12, 47.82], [-2.05, 8.58, 45.99], [-4.32, 8.12, 45.23], [-2.03, 8.58, 44.5], [-4.31, 8.12, 42.7], [-2.03, 8.58, 41.95], [-4.31, 8.12, 41.2], [-2.03, 8.58, 39.4], [-4.31, 8.12, 38.65], [-2.03, 8.58, 37.89], [-4.31, 8.12, 36.09], [-2.03, 8.58, 35.58], [-4.11, 7.99, 34.61], [-2.02, 8.6, 31.88], [-4.43, 8.21, 32.2], [-2.62, 8.3, 30.53]], "largest_force_eV_per_A": 0.046}, "notes_on_the_results": {"warnings": ["Alone, the slab of SiGe has states deep in its gap, as a face that isn't fully reconstructed does. Its bare levels, the dipole and the work may therefore be far from a real surface's, and so may the line-up where the crystals hardly bond.", "The joined cell has rearranged, moving an atom of O in CaO₂ by 2.4 Å, and another search could end elsewhere.", "The crystals have begun to react or mix, and the values include that. These atoms have lost at least half of their shortest bonds to their own crystal, and are bonded to the other: 3 O of CaO₂ (from O to Si) and 2 O of CaO₂ (from O to Ge)."]}, "run_times": ["structure search with the learned potential PET-MAD and D3 (186 atoms): 542 s on 16 vCPUs (AMD EPYC).", "r²SCAN+rVV10 potentials and edges of a bulk crystal in our DFT code, 2 runs (2 to 3 atoms): 3 to 4 s each on 16 vCPUs (AMD EPYC).", "HSE06 band edges of a bulk crystal in our DFT code, 2 runs (2 to 3 atoms): 4 to 6 s each on 16 vCPUs (AMD EPYC).", "r²SCAN+rVV10 relaxation of a slab in our DFT code, 4 runs (78 to 186 atoms): 69 to 3,852 s each on 16 vCPUs (AMD EPYC, Intel Xeon).", "r²SCAN+rVV10 single point of a slab in our DFT code, 3 runs (78 to 186 atoms): 49 to 305 s each on 16 vCPUs (AMD EPYC, Intel Xeon)."]}